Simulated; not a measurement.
{"material": "P6₃mc InN(0001)A on P6₃/mmc YSF(0001)", "family": "junctions of semiconductors and insulators", "design": {"substrate": "YSF", "film": "InN", "fit": 1}, "method": "One abrupt interface between two stoichiometric slabs in vacuum, at 0 K, with the film strained to the substrate. Indices are on the axes of each space group's standard setting. Each crystal was relaxed beforehand in r²SCAN+rVV10 in VASP. The learned potential PET-MAD ranked its faces and endings, and with D3 chose the arrangement, and but for magnetic metals and some other magnets set the film's thinning and inner displacements and each slab's far face, which DFT holds as they are. r²SCAN+rVV10 in our DFT code (PAW, 480 eV, dipole correction) relaxed up to 6 Å on each side of the interface, and the same atoms of each slab alone, for up to three pairs of endings. The values are those of the pair with the highest work of separation less the cost of its two cuts, which is the potential's less what the bare slabs gain in DFT. Band edges are those of the unstrained bulk crystals in HSE06, plus any spin–orbit shift, lined up by the atoms' potentials in each slab's middle, and followed to the interface along any field there. The spin–orbit shifts of InN are HSE06's own, on that build. They're how far the whole zone's edges move, against the mean potential, when the coupling is turned on. The spin–orbit shifts of YSF are from r²SCAN in VASP. For YSF, VASP's first run ended with a residual of over 0.02 in its density, so the shifts are a second's, which left the kinetic energy's density unmixed. A bare slab's levels follow its field only until a band edge reaches the Fermi level, but the dipole follows it all the way, as the joined cell's levels do.", "check_against_measurements": {"summary": "The valence offsets were compared with published measurements on 103 pairs, whatever face was measured, and the conduction offsets on 40, many of them derived from measured gaps. They were 0.91 and 0.93 eV off (root mean square). Half of the valence offsets were within 0.38 eV, but 19 missed by over 1 eV, and the worst by 3.9 eV. Sorted afterwards, those with a face that is said to be made neutral by a partly filled plane, or with a warning of a field, did no better than predicting no change, and those with a gap of over 6 eV were about 1.2 eV off. The work and the dipole are unchecked. About a fifth of the library was added after this comparison: most of its magnets, ordered alloys and semimetals, every crystal of over 24 atoms, and those with Pr, Nd or a noble gas.", "properties": {"valence offset": {"bar": "missed, with a mean error in a change of 0.92 eV, against a bar of 0.35 and 1.76 for predicting no change", "least_change_taken_as_resolved": "0.95 eV"}, "conduction offset": {"bar": "missed, with a mean error in a change of 0.70 eV, against a bar of 0.35 and 1.42 for predicting no change", "least_change_taken_as_resolved": "0.95 eV"}}}, "warnings": ["Nothing tests how far the two crystals would react in time, or whether this interface could be grown. Other faces, endings or oxygen contents can give very different values."], "caution": "Some of these results are doubtful; see the notes after them.", "substrate": {"formula": "YSF", "space_group": "P6_3/mmc", "lattice_lengths_A": [4.027, 4.027, 16.708], "face": "(0001)", "cells_in_the_ending": 2, "outer_planes_before_relaxing": "YF₂, S₂ at 2.7 Å", "on_the_relaxed_bare_face": "each element's outermost atom lies at a depth of 0.0 Å for F, 1.4 Å for Y and 3.4 Å for S", "hse06_gap_eV": 3.53, "r2scan_rvv10_gap_without_spin_orbit_coupling_eV": 2.94, "spin_orbit_coupling_included": true, "bare_ionisation_energy_eV": 7.83, "bare_electron_affinity_eV": 4.3}, "film": {"formula": "InN", "space_group": "P6_3mc", "lattice_lengths_A": [3.54, 3.54, 5.723], "face": "(0001)A", "cells_in_the_ending": 4, "outer_planes_before_relaxing": "N, In₄ at 2.2 Å, N₄ at 2.9 Å", "on_the_relaxed_bare_face": "each element's outermost atom lies at a depth of 0.0 Å for N and 1.2 Å for In", "note": "The lattice lengths are the unstrained crystal's, and the bare levels the strained film's.", "hse06_gap_eV": 0.68, "r2scan_rvv10_gap_without_spin_orbit_coupling_eV": 0.04, "spin_orbit_coupling_included": true, "bare_ionisation_energy_eV": null, "bare_electron_affinity_eV": null}, "fit": "8 cells of InN(0001)A on 6 of YSF(0001), with [11-20] along [10-10], in 84.2 Å² and 236 atoms; the film is strained by −1.5% and −1.5% in the plane and +1.2% along its normal", "values": {"valence_offset_eV": 0.64, "conduction_offset_eV": -2.21, "work_of_separation_J_per_m2": 1.27, "shortest_distance_across_A": 2.17, "interface_dipole_eV": -0.95, "alignment": "straddling (type I), with the lower conduction edge in InN and the higher valence edge in InN"}, "standard_errors": {"work_of_separation_J_per_m2": 0.17, "valence_offset_eV": 0.64, "conduction_offset_eV": 0.64, "interface_dipole_eV": 1.34, "shortest_distance_across_A": 0.01}, "definitions": {"valence_offset_eV": "The film's valence edge less the substrate's.", "conduction_offset_eV": "The film's conduction edge less the substrate's.", "work_of_separation_J_per_m2": "The energy to part the interface into two relaxed slabs, with the film still strained.", "shortest_distance_across_A": "The shortest distance between an atom of the substrate and one of the film.", "interface_dipole_eV": "How far joining raises the film's levels against the substrate's, from where a common vacuum level puts them.", "standard_errors": "Rough allowances for tied endings, a field in a slab, charge in r²SCAN's bands or a semimetal's gap on the k-mesh. They aren't statistical, and leave out the method's own error."}, "search": ["the learned potential PET-MAD, with D3's dispersion, relaxed 32 placings of 2 pairs of endings, and has a work of separation of 1.26 J/m² for this one", "YSF(0001) is made neutral by a partly filled outer plane, and ends, before relaxing and in 2 cells of its face, in YF₂, S₂ at 2.7 Å", "InN(0001)A is made neutral by a partly filled outer plane, and ends, before relaxing and in 4 cells of its face, in N, In₄ at 2.2 Å, N₄ at 2.9 Å"], "other_endings": ["in the same DFT with InN ending in In₃, N₄ at 0.7 Å, In₄ at 2.9 Å, which ranks 0.02 J/m² behind: valence offset −0.63 eV, conduction offset −3.48 eV, dipole −3.63 eV and work of separation 1.60 J/m², with In–F nearest across (its joined cell's furthest atom, of Y, moved 4.27 Å; less sure, for a field in a slab, charge in r²SCAN's own bands, states deep in a bare slab's gap, a rearranged joined cell, a rearranged bare slab and the start of a reaction or of mixing)", "another pair of endings ties with the first, in this ranking or in the potential's alone, so its values could have come first"], "bonding": "shortest distance across 2.17 Å (N–Y, the film's atom first); contacts within 1.17 times their covalent radii and 0.7 Å of both atoms' shortest: N–Y 2.4 per nm² at 2.17–2.18 Å, In–F 3.6 per nm² at 2.18–2.24 Å", "structure": {"cell_A": [[-6.04, 3.487, 0.0], [-6.04, -10.462, 0.0], [0.0, 0.0, 64.0]], "symbols": "F Y F S S Y Y S S Y F F Y F F S S Y Y S S Y F F Y F F S S Y Y S S Y F F F Y F S S Y Y S S Y F F Y F F S S Y Y S S Y F F Y F F S S Y Y S S Y F F F Y F S S Y Y S S Y F F Y F F S S Y Y S S Y F F Y F F S S Y Y S S Y F F N N N In In In In N N N N In In In In N N N N In In In In N N N N In In In In N N N N In In In In N N N N In In In In N N N N In In In In N N N N In In In In N N N N In In In In N N N N In In In In N N N N In In In In N N N N In In In In N N N N In In In In N N N N In In In In N N N N In In In In N N N N In In In In N", "substrate_atoms": 108, "positions_from_the_learned_potential_A": [[-4.27, -6.83, 7.75], [-8.29, -2.2, 8.05], [-6.25, -1.02, 7.68], [-6.01, -5.83, 10.62], [-8.06, -2.32, 10.56], [-4.08, -6.94, 12.08], [-5.98, -3.52, 11.99], [-4.03, -4.65, 13.48], [-6.04, -1.16, 13.48], [-4.03, -4.65, 16.21], [-4.03, -6.97, 16.21], [-6.04, -5.81, 16.21], [-6.04, -1.16, 16.21], [-6.04, -3.49, 16.21], [-8.05, -2.32, 16.21], [-4.03, -4.65, 18.95], [-6.04, -1.16, 18.95], [-4.03, -6.97, 20.39], [-6.04, -3.49, 20.39], [-6.04, -5.81, 21.83], [-8.05, -2.32, 21.83], [-6.04, -5.81, 24.57], [-4.03, -6.97, 24.57], [-4.03, -4.65, 24.57], [-8.05, -2.32, 24.57], [-6.04, -3.49, 24.57], [-6.04, -1.16, 24.57], [-6.01, -5.83, 27.29], [-8.1, -2.24, 27.33], [-4.01, -6.94, 28.78], [-6.04, -3.44, 28.67], [-4.14, -4.61, 30.31], [-5.98, -1.16, 30.17], [-4.42, -2.07, 32.39], [-6.11, -3.49, 32.44], [-7.23, -5.23, 33.97], [-2.26, -3.34, 7.75], [-6.28, 1.29, 8.05], [-10.28, -7.99, 7.68], [-4.0, -2.34, 10.62], [-6.05, 1.17, 10.56], [-2.07, -3.46, 12.08], [-3.97, -0.04, 11.99], [-2.01, -1.16, 13.48], [-4.03, 2.32, 13.48], [-2.01, -1.16, 16.21], [-2.01, -3.49, 16.21], [-4.03, -2.32, 16.21], [-4.03, 2.32, 16.21], [-4.03, -0.0, 16.21], [-6.04, 1.16, 16.21], [-2.01, -1.16, 18.95], [-4.03, 2.32, 18.95], [-2.01, -3.49, 20.39], [-4.03, -0.0, 20.39], [-4.03, -2.32, 21.83], [-6.04, 1.16, 21.83], [-4.03, -2.32, 24.57], [-2.01, -3.49, 24.57], [-2.01, -1.16, 24.57], [-6.04, 1.16, 24.57], [-4.03, -0.0, 24.57], [-4.03, 2.32, 24.57], [-3.95, -2.35, 27.31], [-6.1, 1.18, 27.34], [-8.05, 0.01, 28.9], [-4.03, 0.01, 28.68], [-2.06, -1.09, 30.37], [-3.96, 2.26, 30.2], [-7.97, -9.13, 32.11], [-3.32, -0.14, 33.04], [-5.84, -0.93, 33.63], [-6.28, -10.32, 7.75], [-10.3, -5.68, 8.05], [-8.26, -4.51, 7.68], [-1.99, 1.14, 10.62], [-10.08, -5.81, 10.56], [-0.05, 0.03, 12.08], [-8.0, -7.01, 11.99], [-6.04, -8.14, 13.48], [-8.05, -4.65, 13.48], [-6.04, -8.14, 16.21], [0.0, 0.0, 16.21], [-8.05, -9.3, 16.21], [-8.05, -4.65, 16.21], [-8.05, -6.97, 16.21], [-10.07, -5.81, 16.21], [-6.04, -8.14, 18.95], [-8.05, -4.65, 18.95], [0.0, 0.0, 20.39], [-8.05, -6.97, 20.39], [-8.05, -9.3, 21.83], [-10.07, -5.81, 21.83], [-8.05, -9.3, 24.57], [0.0, 0.0, 24.57], [-6.04, -8.14, 24.57], [-10.07, -5.81, 24.57], [-8.05, -6.97, 24.57], [-8.05, -4.65, 24.57], [-7.98, -9.34, 27.3], [-10.13, -5.78, 27.32], [-6.01, 3.45, 28.83], [-8.09, -6.97, 28.66], [-6.07, -8.09, 30.28], [-8.03, -4.65, 30.1], [-6.35, -5.63, 32.04], [-4.9, -6.54, 33.35], [-8.09, -6.97, 32.29], [-8.82, -5.21, 56.32], [-11.78, -6.92, 56.32], [-5.74, -6.98, 56.32], [-1.63, -0.15, 55.65], [-10.79, -5.21, 55.69], [-4.95, 1.77, 55.66], [-7.67, -6.78, 55.66], [-1.74, 0.04, 53.5], [-10.79, -5.2, 53.47], [-4.74, 1.78, 53.5], [-7.78, -6.95, 53.5], [-8.8, -5.2, 52.78], [-11.79, -6.93, 52.78], [-5.75, -6.96, 52.78], [-8.78, -8.69, 52.76], [-8.78, -5.2, 50.62], [-11.8, -6.94, 50.62], [-5.76, -6.94, 50.62], [-8.78, -8.68, 50.62], [-1.73, 0.04, 49.88], [-10.79, -5.2, 49.88], [-4.75, 1.78, 49.88], [-7.77, -6.94, 49.88], [-1.73, 0.03, 47.72], [-10.79, -5.2, 47.72], [-4.75, 1.78, 47.72], [-7.77, -6.94, 47.72], [-8.78, -5.2, 46.99], [-11.8, -6.94, 46.99], [-5.76, -6.94, 46.99], [-8.78, -8.68, 46.99], [-8.78, -5.2, 44.83], [-11.8, -6.94, 44.83], [-5.76, -6.94, 44.83], [-8.78, -8.68, 44.83], [-1.73, 0.04, 44.09], [-10.79, -5.2, 44.09], [-4.75, 1.78, 44.09], [-7.77, -6.94, 44.09], [-1.73, 0.03, 41.93], [-10.79, -5.2, 41.93], [-4.75, 1.78, 41.93], [-7.77, -6.94, 41.93], [-8.78, -5.2, 41.2], [-11.8, -6.94, 41.2], [-5.76, -6.94, 41.2], [-8.78, -8.68, 41.2], [-8.75, -5.15, 39.01], [-11.79, -6.94, 39.02], [-5.75, -6.97, 39.06], [-8.8, -8.7, 39.02], [-1.74, -0.01, 38.35], [-10.78, -5.2, 38.3], [-4.74, 1.81, 38.22], [-7.76, -6.95, 38.37], [-1.8, -0.15, 36.22], [-10.72, -5.24, 36.13], [-4.72, 1.84, 35.9], [-7.79, -6.97, 36.24], [-8.67, -5.15, 35.66], [-11.92, -6.85, 35.32], [-5.85, -7.13, 35.28], [-8.63, -8.77, 35.43], [-6.91, -8.9, 34.0], [-2.78, -1.72, 56.32], [-5.75, -3.43, 56.32], [-5.74, -0.0, 56.32], [-7.67, -3.63, 55.65], [-4.75, -1.72, 55.69], [-4.95, -5.2, 55.66], [-7.67, 0.2, 55.66], [-7.78, -3.44, 53.5], [-4.75, -1.71, 53.47], [-4.74, -5.2, 53.5], [-7.78, 0.02, 53.5], [-2.76, -1.71, 52.78], [-5.75, -3.44, 52.78], [-5.75, 0.02, 52.78], [-8.78, -1.71, 52.76], [-2.74, -1.71, 50.62], [-5.76, -3.45, 50.62], [-5.76, 0.04, 50.62], [-8.78, -1.71, 50.62], [-7.77, -3.45, 49.88], [-4.75, -1.71, 49.88], [-4.75, -5.2, 49.88], [-7.77, 0.04, 49.88], [-7.77, -3.45, 47.72], [-4.75, -1.71, 47.72], [-4.75, -5.2, 47.72], [-7.77, 0.03, 47.72], [-2.74, -1.71, 46.99], [-5.76, -3.45, 46.99], [-5.76, 0.03, 46.99], [-8.78, -1.71, 46.99], [-2.74, -1.71, 44.83], [-5.76, -3.45, 44.83], [-5.76, 0.04, 44.83], [-8.78, -1.71, 44.83], [-7.77, -3.45, 44.09], [-4.75, -1.71, 44.09], [-4.75, -5.2, 44.09], [-7.77, 0.04, 44.09], [-7.77, -3.45, 41.93], [-4.75, -1.71, 41.93], [-4.75, -5.2, 41.93], [-7.77, 0.03, 41.93], [-2.74, -1.71, 41.2], [-5.76, -3.45, 41.2], [-5.76, 0.03, 41.2], [-8.78, -1.71, 41.2], [-2.74, -1.74, 39.08], [-5.79, -3.48, 39.04], [-5.74, 0.09, 39.04], [-8.82, -1.71, 39.04], [-7.76, -3.38, 38.23], [-4.77, -1.71, 38.43], [-4.79, -5.23, 38.26], [-7.77, 0.02, 38.37], [-7.75, -3.27, 35.98], [-4.79, -1.72, 36.33], [-4.88, -5.34, 36.12], [-7.72, -0.01, 36.25], [-2.83, -1.87, 35.5], [-5.65, -3.46, 35.36], [-5.74, -0.01, 35.6], [-8.93, -1.53, 35.3], [-3.73, -3.31, 34.06]], "relaxed_positions_A": [[-4.27, -6.83, 7.75], [-8.29, -2.2, 8.05], [-6.25, -1.02, 7.68], [-6.01, -5.83, 10.62], [-8.06, -2.32, 10.56], [-4.08, -6.94, 12.08], [-5.98, -3.52, 11.99], [-4.03, -4.65, 13.48], [-6.04, -1.16, 13.48], [-4.03, -4.65, 16.21], [-4.03, -6.97, 16.21], [-6.04, -5.81, 16.21], [-6.04, -1.16, 16.21], [-6.04, -3.49, 16.21], [-8.05, -2.32, 16.21], [-4.03, -4.65, 18.95], [-6.04, -1.16, 18.95], [-4.03, -6.97, 20.39], [-6.04, -3.49, 20.39], [-6.04, -5.81, 21.83], [-8.05, -2.32, 21.83], [-6.04, -5.81, 24.57], [-4.03, -6.97, 24.57], [-4.03, -4.65, 24.57], [-8.05, -2.32, 24.57], [-6.04, -3.49, 24.57], [-6.04, -1.16, 24.57], [-6.01, -5.83, 27.28], [-8.1, -2.25, 27.32], [-4.01, -6.94, 28.78], [-6.04, -3.44, 28.66], [-4.14, -4.61, 30.3], [-5.98, -1.17, 30.16], [-4.42, -2.08, 32.39], [-6.11, -3.5, 32.44], [-7.22, -5.26, 33.97], [-2.26, -3.34, 7.75], [-6.28, 1.29, 8.05], [-10.28, -7.99, 7.68], [-4.0, -2.34, 10.62], [-6.05, 1.17, 10.56], [-2.07, -3.46, 12.08], [-3.97, -0.04, 11.99], [-2.01, -1.16, 13.48], [-4.03, 2.32, 13.48], [-2.01, -1.16, 16.21], [-2.01, -3.49, 16.21], [-4.03, -2.32, 16.21], [-4.03, 2.32, 16.21], [-4.03, 0.0, 16.21], [-6.04, 1.16, 16.21], [-2.01, -1.16, 18.95], [-4.03, 2.32, 18.95], [-2.01, -3.49, 20.39], [-4.03, 0.0, 20.39], [-4.03, -2.32, 21.83], [-6.04, 1.16, 21.83], [-4.03, -2.32, 24.57], [-2.01, -3.49, 24.57], [-2.01, -1.16, 24.57], [-6.04, 1.16, 24.57], [-4.03, 0.0, 24.57], [-4.03, 2.32, 24.57], [-3.94, -2.35, 27.3], [-6.1, 1.18, 27.33], [-8.05, 0.01, 28.89], [-4.03, 0.01, 28.69], [-2.06, -1.09, 30.35], [-3.98, 2.27, 30.19], [-7.95, -9.13, 32.11], [-3.33, -0.14, 33.01], [-5.85, -0.93, 33.62], [-6.28, -10.32, 7.75], [-10.3, -5.68, 8.05], [-8.26, -4.51, 7.68], [-1.99, 1.14, 10.62], [-10.08, -5.81, 10.56], [-0.05, 0.03, 12.08], [-8.0, -7.01, 11.99], [-6.04, -8.14, 13.48], [-8.05, -4.65, 13.48], [-6.04, -8.14, 16.21], [0.0, 0.0, 16.21], [-8.05, -9.3, 16.21], [-8.05, -4.65, 16.21], [-8.05, -6.97, 16.21], [-10.07, -5.81, 16.21], [-6.04, -8.14, 18.95], [-8.05, -4.65, 18.95], [0.0, 0.0, 20.39], [-8.05, -6.97, 20.39], [-8.05, -9.3, 21.83], [-10.07, -5.81, 21.83], [-8.05, -9.3, 24.57], [0.0, 0.0, 24.57], [-6.04, -8.14, 24.57], [-10.07, -5.81, 24.57], [-8.05, -6.97, 24.57], [-8.05, -4.65, 24.57], [-7.99, -9.34, 27.29], [-10.13, -5.78, 27.31], [-6.01, 3.45, 28.81], [-8.09, -6.97, 28.66], [-6.07, -8.09, 30.26], [-8.02, -4.65, 30.08], [-6.35, -5.63, 32.04], [-4.89, -6.53, 33.34], [-8.09, -6.97, 32.27], [-8.82, -5.21, 56.32], [-11.79, -6.92, 56.33], [-5.75, -6.98, 56.32], [-1.64, -0.15, 55.66], [-10.8, -5.21, 55.69], [-4.96, 1.77, 55.66], [-7.68, -6.78, 55.66], [-1.74, 0.04, 53.5], [-10.8, -5.2, 53.48], [-4.74, 1.77, 53.5], [-7.78, -6.96, 53.5], [-8.8, -5.2, 52.78], [-11.79, -6.93, 52.78], [-5.75, -6.96, 52.78], [-8.78, -8.69, 52.77], [-8.78, -5.2, 50.62], [-11.8, -6.94, 50.62], [-5.76, -6.94, 50.62], [-8.78, -8.69, 50.62], [-1.74, 0.03, 49.89], [-10.8, -5.2, 49.89], [-4.76, 1.77, 49.89], [-7.78, -6.94, 49.89], [-1.74, 0.03, 47.73], [-10.8, -5.2, 47.73], [-4.76, 1.77, 47.73], [-7.78, -6.94, 47.73], [-8.78, -5.2, 46.99], [-11.8, -6.94, 46.99], [-5.76, -6.94, 46.99], [-8.78, -8.69, 46.99], [-8.78, -5.2, 44.83], [-11.8, -6.94, 44.83], [-5.76, -6.94, 44.83], [-8.78, -8.69, 44.83], [-1.74, 0.03, 44.1], [-10.8, -5.2, 44.1], [-4.76, 1.77, 44.1], [-7.78, -6.94, 44.1], [-1.74, 0.03, 41.93], [-10.8, -5.2, 41.93], [-4.76, 1.77, 41.93], [-7.78, -6.94, 41.93], [-8.78, -5.2, 41.2], [-11.8, -6.94, 41.2], [-5.76, -6.94, 41.2], [-8.78, -8.69, 41.2], [-8.75, -5.15, 39.01], [-11.79, -6.95, 39.02], [-5.75, -6.97, 39.06], [-8.8, -8.7, 39.03], [-1.75, -0.01, 38.34], [-10.78, -5.2, 38.29], [-4.74, 1.81, 38.2], [-7.76, -6.95, 38.37], [-1.8, -0.14, 36.22], [-10.73, -5.24, 36.12], [-4.72, 1.84, 35.9], [-7.79, -6.97, 36.24], [-8.68, -5.16, 35.65], [-11.93, -6.85, 35.3], [-5.85, -7.12, 35.27], [-8.64, -8.76, 35.42], [-6.91, -8.89, 33.99], [-2.78, -1.72, 56.32], [-5.75, -3.44, 56.33], [-5.75, -0.01, 56.32], [-7.68, -3.64, 55.66], [-4.76, -1.72, 55.69], [-4.96, -5.21, 55.66], [-7.68, 0.19, 55.66], [-7.78, -3.45, 53.5], [-4.76, -1.72, 53.48], [-4.74, -5.2, 53.5], [-7.78, 0.02, 53.5], [-2.76, -1.72, 52.78], [-5.75, -3.44, 52.78], [-5.75, 0.01, 52.78], [-8.78, -1.72, 52.77], [-2.74, -1.71, 50.62], [-5.76, -3.46, 50.62], [-5.76, 0.03, 50.62], [-8.78, -1.71, 50.62], [-7.78, -3.46, 49.89], [-4.76, -1.71, 49.89], [-4.76, -5.2, 49.89], [-7.78, 0.03, 49.89], [-7.78, -3.46, 47.73], [-4.76, -1.71, 47.73], [-4.76, -5.2, 47.73], [-7.78, 0.03, 47.73], [-2.74, -1.71, 46.99], [-5.76, -3.46, 46.99], [-5.76, 0.03, 46.99], [-8.78, -1.71, 46.99], [-2.74, -1.71, 44.83], [-5.76, -3.46, 44.83], [-5.76, 0.03, 44.83], [-8.78, -1.71, 44.83], [-7.78, -3.46, 44.1], [-4.76, -1.71, 44.1], [-4.76, -5.2, 44.1], [-7.78, 0.03, 44.1], [-7.78, -3.46, 41.93], [-4.76, -1.71, 41.93], [-4.76, -5.2, 41.93], [-7.78, 0.03, 41.93], [-2.74, -1.71, 41.2], [-5.76, -3.46, 41.2], [-5.76, 0.03, 41.2], [-8.78, -1.71, 41.2], [-2.74, -1.74, 39.09], [-5.79, -3.49, 39.04], [-5.74, 0.09, 39.05], [-8.82, -1.72, 39.04], [-7.76, -3.38, 38.22], [-4.76, -1.72, 38.42], [-4.79, -5.23, 38.26], [-7.77, 0.02, 38.36], [-7.75, -3.28, 35.98], [-4.79, -1.72, 36.32], [-4.87, -5.33, 36.12], [-7.73, -0.01, 36.24], [-2.83, -1.87, 35.48], [-5.64, -3.46, 35.35], [-5.75, -0.02, 35.59], [-8.93, -1.54, 35.28], [-3.73, -3.31, 34.05]], "largest_force_eV_per_A": 0.045}, "notes_on_the_results": {"known_limit": "No atom of YSF moved so far in the joined cell, so that slab may have rearranged differently there, or not at all.", "warnings": ["YSF's bare levels, and so the dipole, are those of its partly filled plane, and may be far from a real surface's. So may the line-up, where the crystals hardly bond.", "InN's bare levels, and so the dipole, are those of its partly filled plane, and may be far from a real surface's. So may the line-up, where the crystals hardly bond.", "r²SCAN all but closes InN's gap, so its edges are less sure.", "The joined cell has rearranged, moving an atom of F in YSF by 3.2 Å and an atom of N in InN by 2.3 Å, and another search could end elsewhere.", "The crystals have begun to react or mix, and the values include that. These atoms have lost at least half of their shortest bonds to their own crystal, and are bonded to the other: 2 F of YSF (from Y to In) and 1 Y of YSF (from F to N).", "Alone, the slab of YSF has rearranged, moving an atom of Y by 4.6 Å, much as in the joined cell. Its bare levels are that slab's, and the work is measured against it.", "Alone, the slab of InN has rearranged, moving an atom of N by 2.2 Å, much as in the joined cell. Its bare levels are that slab's, and the work is measured against it.", "The comparison with measurements had no search of the whole zone, and took every spin–orbit shift from r²SCAN, so it doesn't test how the edges of InN are found here."], "why_null": "Values of bare_ionisation_energy_eV and bare_electron_affinity_eV that aren't known to be sound are left out."}, "run_times": ["structure search with the learned potential PET-MAD and D3 (236 atoms): 945 s on 16 vCPUs (Intel Xeon).", "r²SCAN+rVV10 potentials and edges of a bulk crystal in our DFT code, 2 runs (4 to 12 atoms): 4 to 7 s each on 16 vCPUs (AMD EPYC).", "HSE06 band edges of a bulk crystal in our DFT code, 2 runs (4 to 12 atoms): 6 to 9 s each on 16 vCPUs (AMD EPYC).", "r²SCAN+rVV10 relaxation of a slab in our DFT code, 5 runs (108 to 236 atoms): 109 to 774 s each on 16 vCPUs (AMD EPYC, Intel Xeon).", "r²SCAN+rVV10 single point of a slab in our DFT code, 2 runs (236 atoms): 220 to 230 s each on 60 vCPUs (Intel Xeon).", "r²SCAN+rVV10 single point of a slab in our DFT code, 3 runs (108 to 128 atoms): 77 to 333 s each on 16 vCPUs (Intel Xeon).", "HSE06 band edges of YSF, at listed points and over the zone, in our DFT code (12 atoms): 10 s on 16 vCPUs (AMD EPYC).", "HSE06 band edges of InN, at listed points and over the zone, in our DFT code (4 atoms): 10 s on 16 vCPUs (AMD EPYC).", "HSE06 band edges of InN over the zone, without and with spin–orbit coupling, each started from r²SCAN, in our DFT code (4 atoms): 100 s on 16 vCPUs (Intel Xeon)."]}